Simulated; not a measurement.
{"reaction": "SiH(N(CH3)2)3 + OH → SiH(N(CH2)(CH3))(N(CH3)2)2 + H2O", "what": "Abstraction in the gas: OH takes H from C.", "about": "One reaction of two uncharged molecules in the gas. The first is a precursor for atomic layer or chemical vapour deposition, a fragment of one or the product of its earlier exchanges, and the other a co-reactant, etchant, by-product or radical that it may meet. Such reactions run where doses overlap, and are only analogues of those on a surface. The reaction was listed by rule, so the same pair may react faster in another way, and its molecules may never have been made. Each is taken as a monomer, though some, such as BH3 and many of Al's, dimerise. Formulas show which atoms are joined, and no multiple bonds.", "method": {"program": "PySCF 2.15.1, in Gaussian basis sets with density fitting. Elements beyond Kr have scalar-relativistic core potentials, and lighter ones no relativity.", "search": "The learned potential OrbMol-v2 searched each molecule's shapes, conformers and spins. It sought the path from random guesses with the bonds half made, and by drawing the free molecules together, and followed each saddle down on both sides. Isomers of one complex are taken to interconvert freely.", "structures": "The lowest few forms of each molecule and the lowest path's saddles were relaxed in ωB97X-D3(BJ), in def2-TZVP with def2-SVP on C and H. So were that path's intermediates, and the reactants' complex and the deepest one where the potential binds them by over 34 kJ/mol, in one whole spin. That functional also gave the harmonic vibrations (by finite differences), the dipoles, the Mayer bond orders and the Hirshfeld charges, whose free atoms are spherical, spin-restricted Hartree–Fock ones.", "energies": "Single points on those structures in def2-TZVPD, with no counterpoise correction. ωB97M-V is the main method, and each molecule has the spin that is lowest in it. Open shells are unrestricted, and so is a singlet saddle, pair's complex or molecule with a partly filled d shell, where ωB97X-D3(BJ) finds that lower. Those states were tested for stability only in that functional, from which the others start. The d⁰ molecules of Cr, Ru and Os were tested too, unless a doubt says otherwise, but are taken as open shells only where all four functionals prefer that by 8 kJ/mol or more, since exact exchange favours it. Other singlet molecules are restricted and untested. r²SCAN has no exact exchange, and usually puts barriers too low. Spin–orbit coupling is left out, but for the levels of free O, OH and halogen atoms, which are from separate first-order PBE0 runs in our DFT code.", "thermal_terms": "Ideal gases at 1 bar, of rigid rotors with unscaled harmonic vibrations, each in one conformer. The entropy of modes under about 100 cm⁻¹ is damped by Grimme's formula. All the methods share these terms.", "rates": "Transition-state theory from the free reactants over each saddle, with Eckart's tunnelling. That is in series with their meeting, as hard spheres 5 Å across, and with the products' parting, by detailed balance with such a meeting (or for a single product, with its falling apart at kT/h). They're forward rates, in the limit of high pressure, with any complex in a steady state. An error of 10 kJ/mol changes one eightfold at 300 °C. The shared entropies' error can be tenfold too, and isn't in the spread."}, "known_errors": ["Against measurements on small molecules, ωB97M-V missed three of our five marks. Its reaction enthalpies are off by 7 kJ/mol on average (8%) in 27 cases with no transition metal, which passed, and by 20 (24%) in 14 with one, which missed. Its 16 rates of abstraction are off threefold on average, which passed. Its 12 other rates are off twentyfold, and their changes between like cases by 106%, which missed. The worst are its only two of transition metals: Ti(NMe2)4 with NH3 is ten million times too slow, for no known reason, and Fe(CO)4 with H2, which changes spin, 20,000 times too fast. Its 20 activation energies are off by 7 kJ/mol (42%), which missed. In that order CCSD(T), which lacks that Ti case, is off by 6%, 16%, elevenfold, eightfold and 21%. Four more cases have no calculated rate. Nearly all the rates are of silanes and germanes, and none is of Mo, W, Ru, Rh or Ir, nor of an exchange between centres, a silylation, an addition to an oxo or a transfer of O.", "In 47 random cases with a rate, most of them small, a separate search from other random starts gave one over ten times higher in 1 (2%), by 300,000 times, and over ten times lower in 2.", "DFT refines only the potential's lowest saddle for a stage, unless that fails. "], "molecules": {"SiH(N(CH3)2)3": {"spin": "singlet", "reacting_bonds": ["C–H 1.10 Å, order 0.95"], "charges_e": ["C -0.06"], "dipole_D": 1.03, "symmetry_number": 3}, "OH": {"spin": "doublet", "dipole_D": 1.75, "symmetry_number": 1}, "SiH(N(CH2)(CH3))(N(CH3)2)2": {"spin": "doublet", "dipole_D": 0.51, "symmetry_number": 1}, "H2O": {"spin": "singlet", "reacting_bonds": ["O–H 0.96 Å, order 1.00"], "dipole_D": 2.05, "symmetry_number": 2}}, "reaction_enthalpy_at_298_K_kJ_mol": {"ωB97M-V": -111.1, "PW6B95-D3(BJ)": -113.0, "PBE0-D3(BJ)": -112.0, "r²SCAN-D4": -116.4, "range": "5.3 kJ/mol, 5% of their mean size", "signs": "agree"}, "of_which_zero_point_kJ_mol": -2.0, "reaction_entropy_at_298_K_J_mol_K": 18.1, "ωB97M-V_reaction_free_energy_at_1_bar_kJ_mol": {"100 °C": -118.0, "200 °C": -120.0, "300 °C": -122.2, "400 °C": -124.4}, "paths": [{"whole_spin": "doublet", "tries": 88, "path": "The lowest found. A lower one may exist.", "stages": [{"no_barrier": "On the potential the free reactants can fall together into the products' complex with no barrier. ωB97X-D3(BJ) single points at 19 places on that approach, from +4 to -123 kJ/mol over those molecules in their lowest spins, show none over 4 kJ/mol, though one between two of them wouldn't show, and that functional and basis tend to bind more than ωB97M-V does."}], "lowest_complexes_found": [{"what": "the reactants' complex", "enthalpy_over_the_free_reactants_at_298_K_kJ_mol": {"ωB97M-V": -25.4, "PW6B95-D3(BJ)": -35.3, "PBE0-D3(BJ)": -31.6, "r²SCAN-D4": -49.2, "range": "23.8 kJ/mol, 67% of their mean size", "signs": "agree"}, "entropy_at_298_K_J_mol_K": -131.7, "parting": ["C–H 1.10 Å, order 0.95"], "forming": ["O–H 2.21 Å, order 0.00"], "other_bonds_between_the_two": ["N–O 2.21 Å, order 0.31"], "charge_on_the_first_reactants_atoms_e": 0.16, "spin_on_them": 0.31}]}], "rates": {"no_saddle": "The methods enter only by the reaction's free energy, so their agreement says nothing of the rate's error.", "°C": [100, 200, 300, 400], "log10_rate_constant_cm3_per_molecule_and_s": {"hard spheres": [-9.2, -9.2, -9.2, -9.1]}, "ωB97M-V_log10_chance_per_collision": [0.0, 0.0, 0.0, 0.0], "ωB97M-V_limited_at_300_°C_by": "the reactants' meeting, so this is only a ceiling, and the need to line up can make the real rate far lower"}, "run_times": ["search over shapes, conformers and spins, with the learned potential OrbMol-v2, 2 runs (28 to 29 atoms): 83 to 112 s each on 16 vCPUs (AMD EPYC).", "ωB97X-D3(BJ) relaxations and vibrations, and single points in four functionals, in PySCF, 2 runs (28 to 29 atoms): 1,733 to 2,959 s each on 16 vCPUs (AMD EPYC).", "search over shapes, conformers and spins, with the learned potential OrbMol-v2, 2 runs (2 to 3 atoms): 9 to 13 s each on 4 vCPUs (Intel Xeon).", "ωB97X-D3(BJ) relaxations and vibrations, and single points in four functionals, in PySCF, 2 runs (2 to 3 atoms): 7 to 18 s each on 4 vCPUs (AMD EPYC).", "search for a reaction's path, with the learned potential OrbMol-v2 (31 atoms): 1,343 s on 16 vCPUs (AMD EPYC).", "ωB97X-D3(BJ) single points along a path, in PySCF (31 atoms): 1,797 s on 16 vCPUs (AMD EPYC).", "ωB97X-D3(BJ) relaxation of a complex, its vibrations, and single points in four functionals, in PySCF (31 atoms): 4,230 s on 16 vCPUs (Intel Xeon)."]}